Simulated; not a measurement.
{"series": "Adsorption of GaEt3 on the hydroxylated (100) faces of Si and Ge", "what_changes": "the share of Ge", "about": "These values are gathered from the members' own records, and the series may have further members that aren't given here. A pair of members is compared in the methods that have both. The methods disagree on it if two put it in opposite orders, each by more than any stated margin, and it's otherwise too close to tell if one is within that margin. Signs are counted likewise. A percentage is null where the mean size is within the margin. Agreement between methods doesn't show that they're right.", "quantities": [{"quantity": "adsorption energy, in eV", "methods_and_checks": ["Plane-wave PAW DFT, with one adsorbate in a periodic slab's cell. A learned potential proposed the poses, r²SCAN+rVV10 relaxed the best, and the other functionals took its lowest structure, which they relaxed again on metals and left as it was elsewhere, so another form may be lower in them. Each value is for the lowest structure found in which the adsorbate stays whole, counted from the clean slab and the free adsorbate, and is negative for binding. A member that reacted in every start, or in effect in its lowest structure, is missing. Reactions weren't searched for and no barrier was calculated, so a member with no remark on a lower product may be only metastable too. Members can also differ in their cell, as each one's coverage shows, and unlike surfaces in their slab's thickness and in how fully they're ended."], "members": [{"member": "Si(100)-(2×1), with one OH and one H on each dimer, and every OH on the same side of the row", "note": "0.8 per nm²; Ga bonded to the surface's O at 2.16 Å; counted from a metastable form of the clean slab; its class is unchecked against measurements", "r²SCAN+rVV10": -1.02, "rev-vdW-DF2": -0.89, "RPBE-D3": -0.79, "HSE06-D3": -1.04, "ωB97M-V": -1.09}, {"member": "Si₀.₅Ge₀.₅(100), with OH on each dimer's Si and H on its Ge, on alternate sides of the row", "note": "0.8 per nm²; Ga bonded to the surface's O at 2.17 Å; its class is unchecked against measurements", "r²SCAN+rVV10": -1.1, "rev-vdW-DF2": -0.94, "RPBE-D3": -0.9, "HSE06-D3": -1.14, "ωB97M-V": -1.15}, {"member": "Ge(100)-(2×1), with one OH and one H on each dimer, and every OH on the same side of the row", "note": "0.8 per nm²; Ga bonded to the surface's O at 2.10 Å; the search also met a lower product of a reaction, at -1.92 eV in r²SCAN+rVV10; its class is unchecked against measurements", "r²SCAN+rVV10": -1.2, "rev-vdW-DF2": -1.03, "RPBE-D3": -0.91, "HSE06-D3": -1.2, "ωB97M-V": -1.23}], "agreement": {"margin": 0.05, "all methods": {"on_each_member's_sign": {"agree": 3, "disagree": 0}, "on_each_pair's_order": {"agree": 1, "disagree": 0, "too_close_to_tell": 2}}, "rev-vdW-DF2 against r²SCAN+rVV10": {"on_each_member's_sign": {"agree": 3, "disagree": 0}, "on_each_pair's_order": {"agree": 2, "disagree": 0, "too_close_to_tell": 1}, "mean_difference": 0.153, "mean_absolute_difference_as_percent_of_the_mean_size": 13.9, "mean_absolute_difference_in_changes_between_members_as_percent_of_their_mean_size": 22.2}, "RPBE-D3 against r²SCAN+rVV10": {"on_each_member's_sign": {"agree": 3, "disagree": 0}, "on_each_pair's_order": {"agree": 2, "disagree": 0, "too_close_to_tell": 1}, "mean_difference": 0.24, "mean_absolute_difference_as_percent_of_the_mean_size": 21.7, "mean_absolute_difference_in_changes_between_members_as_percent_of_their_mean_size": 50.0}, "HSE06-D3 against r²SCAN+rVV10": {"on_each_member's_sign": {"agree": 3, "disagree": 0}, "on_each_pair's_order": {"agree": 3, "disagree": 0}, "mean_difference": -0.02, "mean_absolute_difference_as_percent_of_the_mean_size": 1.8, "mean_absolute_difference_in_changes_between_members_as_percent_of_their_mean_size": 22.2}, "ωB97M-V against r²SCAN+rVV10": {"on_each_member's_sign": {"agree": 3, "disagree": 0}, "on_each_pair's_order": {"agree": 3, "disagree": 0}, "mean_difference": -0.05, "mean_absolute_difference_as_percent_of_the_mean_size": 4.5, "mean_absolute_difference_in_changes_between_members_as_percent_of_their_mean_size": 22.2}}}]}